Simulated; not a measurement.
{"series": "Competing phases: rock-salt CaO with n times 1 Zn for Ca, with its cations in a quasi-random order, stress-free", "what_changes": "the share", "about": "These values are gathered from the members' own records, and the series may have further members that aren't given here. A pair of members is compared in the methods that have both. The methods disagree on it if two put it in opposite orders, each by more than any stated margin, and it's otherwise too close to tell if one is within that margin. Signs are counted likewise. A percentage is null where the mean size is within the margin. Agreement between methods doesn't show that they're right.", "quantities": [{"quantity": "the wurtzite phase's energy over the rock-salt one's, in meV per formula unit", "methods_and_checks": [{"for": ["n = 0"], "about": "DFT in VASP at 0 K, in small ordered cells, from structures that the learned potential PET-MAD proposed. Each functional has its own relaxations, but for HSE06, which is on the r²SCAN+rVV10 structures. Of the checks against measurements that bear on such cells, r²SCAN+rVV10 passed 1 and missed none, as the members' records say."}, {"for": ["n = 1 in 16 formula units, Ca₁₅ZnO₁₆", "n = 2 in 16 formula units, Ca₁₄Zn₂O₁₆", "n = 4 in 16 formula units, Ca₁₂Zn₄O₁₆", "n = 8 in 16 formula units, Ca₈Zn₈O₁₆"], "about": "DFT in VASP at 0 K, in small ordered cells, from structures that the learned potential PET-MAD proposed. Each functional has its own relaxations, but for HSE06, which is on the r²SCAN+rVV10 structures. Of the checks against measurements that bear on such cells, r²SCAN+rVV10 passed 1 and missed none, as the members' records say. A doped cell is one arrangement in one shape of cell, either of which can decide the sign of a change."}], "members": [{"member": "n = 0", "r²SCAN+rVV10": 241.4, "PBEsol": 179.7, "LDA": 222.0, "HSE06": 160.7}, {"member": "n = 1 in 16 formula units, Ca₁₅ZnO₁₆", "r²SCAN+rVV10": 218.7, "PBEsol": 157.7, "LDA": 198.1, "HSE06": 134.8}, {"member": "n = 2 in 16 formula units, Ca₁₄Zn₂O₁₆", "r²SCAN+rVV10": 190.1, "PBEsol": 130.5, "LDA": 168.5, "HSE06": 104.7}, {"member": "n = 4 in 16 formula units, Ca₁₂Zn₄O₁₆", "r²SCAN+rVV10": 150.0, "PBEsol": 90.8, "LDA": 125.4, "HSE06": 63.4}, {"member": "n = 8 in 16 formula units, Ca₈Zn₈O₁₆", "note": "As the cell repeats, its added Zn atoms form an endless network of sites under 4 Å apart.", "r²SCAN+rVV10": 73.1, "PBEsol": 15.1, "LDA": 44.5, "HSE06": -22.9}], "agreement": {"margin": 1.5, "all methods": {"on_each_member's_sign": {"agree": 4, "disagree": 1}, "on_each_pair's_order": {"agree": 10, "disagree": 0}}, "PBEsol against r²SCAN+rVV10": {"on_each_member's_sign": {"agree": 5, "disagree": 0}, "on_each_pair's_order": {"agree": 10, "disagree": 0}, "mean_difference": -59.9, "mean_absolute_difference_as_percent_of_the_mean_size": 34.3, "mean_absolute_difference_in_changes_between_members_as_percent_of_their_mean_size": 2.3}, "LDA against r²SCAN+rVV10": {"on_each_member's_sign": {"agree": 5, "disagree": 0}, "on_each_pair's_order": {"agree": 10, "disagree": 0}, "mean_difference": -23.0, "mean_absolute_difference_as_percent_of_the_mean_size": 13.1, "mean_absolute_difference_in_changes_between_members_as_percent_of_their_mean_size": 5.5}, "HSE06 against r²SCAN+rVV10": {"on_each_member's_sign": {"agree": 4, "disagree": 1}, "on_each_pair's_order": {"agree": 10, "disagree": 0}, "mean_difference": -86.5, "mean_absolute_difference_as_percent_of_the_mean_size": 49.5, "mean_absolute_difference_in_changes_between_members_as_percent_of_their_mean_size": 8.2}}}, {"quantity": "its energy over the compounds into which it could split, in meV per formula unit", "methods_and_checks": ["DFT in VASP at 0 K, in small ordered cells, from structures that the learned potential PET-MAD proposed. Each functional has its own relaxations, but for HSE06, which is on the r²SCAN+rVV10 structures. For such cells it has no check against measurements. A doped cell is one arrangement in one shape of cell, either of which can decide the sign of a change."], "members": [{"member": "n = 1 in 16 formula units, Ca₁₅ZnO₁₆", "r²SCAN+rVV10": 43.9, "PBEsol": 42.7, "LDA": 44.0, "HSE06": 49.9}, {"member": "n = 2 in 16 formula units, Ca₁₄Zn₂O₁₆", "r²SCAN+rVV10": 80.7, "PBEsol": 79.0, "LDA": 80.9, "HSE06": 91.9}, {"member": "n = 4 in 16 formula units, Ca₁₂Zn₄O₁₆", "r²SCAN+rVV10": 137.0, "PBEsol": 136.1, "LDA": 139.0, "HSE06": 159.1}, {"member": "n = 8 in 16 formula units, Ca₈Zn₈O₁₆", "note": "As the cell repeats, its added Zn atoms form an endless network of sites under 4 Å apart.", "r²SCAN+rVV10": 189.1, "PBEsol": 191.7, "LDA": 197.2, "HSE06": 233.2}], "agreement": {"margin": 1.5, "all methods": {"on_each_member's_sign": {"agree": 4, "disagree": 0}, "on_each_pair's_order": {"agree": 6, "disagree": 0}}, "PBEsol against r²SCAN+rVV10": {"on_each_member's_sign": {"agree": 4, "disagree": 0}, "on_each_pair's_order": {"agree": 6, "disagree": 0}, "mean_difference": -0.3, "mean_absolute_difference_as_percent_of_the_mean_size": 1.4, "mean_absolute_difference_in_changes_between_members_as_percent_of_their_mean_size": 2.7}, "LDA against r²SCAN+rVV10": {"on_each_member's_sign": {"agree": 4, "disagree": 0}, "on_each_pair's_order": {"agree": 6, "disagree": 0}, "mean_difference": 2.6, "mean_absolute_difference_as_percent_of_the_mean_size": 2.3, "mean_absolute_difference_in_changes_between_members_as_percent_of_their_mean_size": 5.2}, "HSE06 against r²SCAN+rVV10": {"on_each_member's_sign": {"agree": 4, "disagree": 0}, "on_each_pair's_order": {"agree": 6, "disagree": 0}, "mean_difference": 20.8, "mean_absolute_difference_as_percent_of_the_mean_size": 18.5, "mean_absolute_difference_in_changes_between_members_as_percent_of_their_mean_size": 25.5}}}]}